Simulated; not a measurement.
{"reaction": "Hf(CH3O)3Cp + cyclo[NHSiH2NHSiH2] → Hf(NHSiH2NHSiH2OCH3)(CH3O)2Cp", "site": "cyclo[NHSiH2NHSiH2] stands for a silazane ring of two Si. The surface is silicon nitride.", "what": "Exchange, which opens the ring. It breaks Hf–O and Si–N, and makes Hf–N and Si–O.", "abbreviations": {"Cp": "cyclopentadienyl, C5H5"}, "about": "In area-selective deposition, unwanted growth often starts at a few sites or flaws of the surface that should stay bare. This is one first reaction at such a site, of a precursor, a fragment of one, an inhibitor, a co-reactant or a by-product. The second reactant is a small molecule that stands for one site of a surface, and its other groups only cap the bonds that would go on into the solid. It's free in the gas, so it lacks the solid's stiffness, crowding and neighbouring sites, and a cap that bends round and binds can set a value or a trend. Each molecule is taken as a monomer, though some dimerise, as many of Al's do. The entropies and rates are those of two free molecules, so they don't give a chance of sticking to a surface. The reaction was listed by rule, so the same pair may react faster in another way, and its molecules may never have been made. A complex may be held by a cap, and needn't be the lowest. Formulas show which atoms were joined at the start, and no multiple bonds.", "method": {"program": "PySCF 2.15.1, in Gaussian basis sets with density fitting. Elements beyond Kr have scalar-relativistic core potentials, and lighter ones no relativity.", "search": "The learned potential OrbMol-v2 searched each molecule's shapes, conformers and spins. It sought the path from random guesses with the bonds half made, and by drawing the free molecules together, and followed each saddle down on both sides. Isomers of one complex are taken to interconvert freely.", "structures": "The lowest few forms of each molecule and the lowest path's saddles were relaxed in ωB97X-D3(BJ), in def2-TZVP with def2-SVP on C and H. So were that path's intermediates, and the reactants' complex and the deepest one where the potential binds them by over 34 kJ/mol, in one whole spin. That functional also gave the harmonic vibrations (by finite differences), the dipoles, the Mayer bond orders and the Hirshfeld charges, whose free atoms are spherical, spin-restricted Hartree–Fock ones.", "energies": "Single points on those structures in def2-TZVPD, with no counterpoise correction. ωB97M-V is the main method, and each molecule has the spin that is lowest in it. Open shells are unrestricted, and so is a singlet saddle, pair's complex or molecule with a partly filled d shell, where ωB97X-D3(BJ) finds that lower. Those states were tested for stability only in that functional, from which the others start. The d⁰ molecules of Cr, Ru and Os were tested too, unless a doubt says otherwise, but are taken as open shells only where all four functionals prefer that by 8 kJ/mol or more, since exact exchange favours it. Other singlet molecules are restricted and untested. r²SCAN has no exact exchange, and usually puts barriers too low. Spin–orbit coupling is left out, but for the levels of free O, OH and halogen atoms, which are from separate first-order PBE0 runs in our DFT code.", "thermal_terms": "Ideal gases at 1 bar, of rigid rotors with unscaled harmonic vibrations, each in one conformer. The entropy of modes under about 100 cm⁻¹ is damped by Grimme's formula. All the methods share these terms.", "rates": "Transition-state theory from the free reactants over each saddle, with Eckart's tunnelling. That is in series with their meeting, as hard spheres 5 Å across, and with the products' parting, by detailed balance with such a meeting (or for a single product, with its falling apart at kT/h). They're forward rates, in the limit of high pressure, with any complex in a steady state. An error of 10 kJ/mol changes one eightfold at 300 °C. The shared entropies' error can be tenfold too, and isn't in the spread."}, "known_errors": ["Against measurements on small molecules, ωB97M-V missed three of our five marks. Its reaction enthalpies are off by 7 kJ/mol on average (8%) in 27 cases with no transition metal, which passed, and by 20 (24%) in 14 with one, which missed. Its 16 rates of abstraction are off threefold on average, which passed. Its 12 other rates are off twentyfold, and their changes between like cases by 106%, which missed. The worst are its only two of transition metals: Ti(NMe2)4 with NH3 is ten million times too slow, for no known reason, and Fe(CO)4 with H2, which changes spin, 20,000 times too fast. Its 20 activation energies are off by 7 kJ/mol (42%), which missed. In that order CCSD(T), which lacks that Ti case, is off by 6%, 16%, elevenfold, eightfold and 21%. Four more cases have no calculated rate. Nearly all the rates are of silanes and germanes, and none is of Mo, W, Ru, Rh or Ir, nor of an exchange between centres, a silylation, an addition to an oxo or a transfer of O.", "In 47 random cases with a rate, most of them small, a separate search from other random starts gave one over ten times higher in 1 (2%), by 300,000 times, and over ten times lower in 2.", "DFT refines only the potential's lowest saddle for a stage, unless that fails. ", "No site's model was checked against a measurement on a surface. So a small difference between two sites may be chance."], "molecules": {"Hf(CH3O)3Cp": {"spin": "singlet", "reacting_bonds": ["Hf–O 1.94 Å, order 1.02"], "charges_e": ["Hf +0.73"], "dipole_D": 1.52, "symmetry_number": 1}, "cyclo[NHSiH2NHSiH2]": {"spin": "singlet", "reacting_bonds": ["Si–N 1.73 Å, order 1.05"], "charges_e": ["Si +0.42"], "dipole_D": 0.0, "symmetry_number": 4}, "Hf(NHSiH2NHSiH2OCH3)(CH3O)2Cp": {"spin": "singlet", "reacting_bonds": ["Hf–N 2.11 Å, order 0.90", "Si–O 1.66 Å, order 1.11"], "charges_e": ["Hf +0.68", "Si +0.41"], "dipole_D": 2.14, "symmetry_number": 1}}, "the_parted_bond_in_the_product": "Hf–O 4.96 Å, order 0.00", "reaction_enthalpy_at_298_K_kJ_mol": {"ωB97M-V": -107.0, "PW6B95-D3(BJ)": -100.1, "PBE0-D3(BJ)": -99.2, "r²SCAN-D4": -100.0, "range": "7.8 kJ/mol, 8% of their mean size", "signs": "agree"}, "of_which_zero_point_kJ_mol": 13.8, "reaction_entropy_at_298_K_J_mol_K": -210.2, "ωB97M-V_reaction_free_energy_at_1_bar_kJ_mol": {"100 °C": -29.0, "200 °C": -8.8, "300 °C": 11.1, "400 °C": 30.7}, "paths": [{"whole_spin": "singlet", "tries": 248, "path": "The lowest that one search found. A lower one may exist.", "another_search": "Those tries were in two searches, and the other's path is 6.8 powers of ten slower at 300 °C in ωB97M-V.", "stages": [{"no_barrier": "On the potential the free reactants can fall together into the product with no barrier. ωB97X-D3(BJ) single points at 20 places on that approach, from +4 to -124 kJ/mol over those molecules in their lowest spins, show none over 4 kJ/mol, though one between two of them wouldn't show, and that functional and basis tend to bind more than ωB97M-V does."}], "lowest_complexes_found": [{"what": "an intermediate with both the old and the new bonds, off the path that was found", "enthalpy_over_the_free_reactants_at_298_K_kJ_mol": {"ωB97M-V": -90.1, "PW6B95-D3(BJ)": -84.6, "PBE0-D3(BJ)": -84.6, "r²SCAN-D4": -85.8, "range": "5.5 kJ/mol, 6% of their mean size", "signs": "agree"}, "entropy_at_298_K_J_mol_K": -207.4, "parting": ["Hf–O 2.25 Å, order 0.34", "Si–N 2.10 Å, order 0.55"], "forming": ["Hf–N 2.21 Å, order 0.62", "Si–O 1.74 Å, order 0.79"], "charge_on_the_first_reactants_atoms_e": 0.14}, {"what": "the reactants' complex", "enthalpy_over_the_free_reactants_at_298_K_kJ_mol": {"ωB97M-V": -29.9, "PW6B95-D3(BJ)": -31.8, "PBE0-D3(BJ)": -32.0, "r²SCAN-D4": -29.8, "range": "2.2 kJ/mol, 7% of their mean size", "signs": "agree"}, "entropy_at_298_K_J_mol_K": -190.6, "parting": ["Hf–O 2.09 Å, order 0.56", "Si–N 1.74 Å, order 1.06"], "forming": ["Hf–N 4.00 Å, order 0.03", "Si–O 1.92 Å, order 0.48"], "other_bonds_between_the_two": ["Hf–Si 3.11 Å, order 0.17", "Hf–H 2.14 Å, order 0.23"], "charge_on_the_first_reactants_atoms_e": 0.18}]}], "rates": {"caution": "Some of these results are doubtful; see the notes after them.", "no_saddle": "The methods enter only by the reaction's free energy, so their agreement says nothing of the rate's error.", "°C": [100, 200, 300, 400], "log10_rate_constant_cm3_per_molecule_and_s": {"ωB97M-V": [-9.6, -9.5, -9.5, -9.5], "PW6B95-D3(BJ)": [-9.6, -9.5, -9.5, -9.5], "PBE0-D3(BJ)": [-9.6, -9.5, -9.5, -9.6], "r²SCAN-D4": [-9.6, -9.5, -9.5, -9.5], "range": [0.0, 0.0, 0.0, 0.1]}, "ωB97M-V_log10_chance_per_collision": [0.0, 0.0, 0.0, 0.0], "ωB97M-V_limited_at_300_°C_by": "the reactants' meeting, so this is only a ceiling, and the need to line up can make the real rate far lower", "notes_on_the_results": {"caution": ["The other search's path has a saddle, whose enthalpy in ωB97M-V is -15 kJ/mol over the free reactants, and gives a log10 rate constant of -16.3 at 300 °C. The path here may go through as narrow a pass, whose entropy its ceiling leaves out, so the real rate may be as low as that."]}}, "doubts": ["Some of these results are doubtful; see the notes after them."], "notes_on_the_results": {"doubts": ["In the product the new group has bent back and binds the metal again (Hf–N 2.45 Å, order 0.29), which lowers its enthalpy and entropy. A surface may not allow that, unless it's by a neighbouring group of the site itself.", "cyclo[NHSiH2NHSiH2] has an imaginary mode, of 164i cm⁻¹, which is counted as real. A lower structure may lie near.", "The other search's path has a saddle, whose enthalpy in ωB97M-V is -15 kJ/mol over the free reactants, and gives a log10 rate constant of -16.3 at 300 °C. The path here may go through as narrow a pass, whose entropy its ceiling leaves out, so the real rate may be as low as that."]}, "run_times": ["search over shapes, conformers and spins, with the learned potential OrbMol-v2, 2 runs (26 to 36 atoms): 138 to 325 s each on 16 vCPUs (AMD EPYC).", "ωB97X-D3(BJ) relaxations and vibrations, and single points in four functionals, in PySCF (26 atoms): 2,390 s on 16 vCPUs (AMD EPYC).", "search over shapes, conformers and spins, with the learned potential OrbMol-v2 (10 atoms): 28 s on 4 vCPUs (AMD EPYC).", "ωB97X-D3(BJ) relaxations and vibrations, and single points in four functionals, in PySCF (10 atoms): 187 s on 8 vCPUs (AMD EPYC).", "ωB97X-D3(BJ) relaxations and vibrations, and single points in four functionals, in PySCF (36 atoms): 6,984 s on 32 vCPUs (AMD EPYC).", "search for a reaction's path, with the learned potential OrbMol-v2, 2 runs (36 atoms): 1,832 to 2,057 s each on 16 vCPUs (AMD EPYC, Intel Xeon).", "ωB97X-D3(BJ) saddle search and vibrations, and single points in four functionals, in PySCF, 2 runs (36 atoms): 5,236 to 40,905 s each on 32 vCPUs (AMD EPYC).", "ωB97X-D3(BJ) relaxation of a complex, its vibrations, and single points in four functionals, in PySCF, 3 runs (36 atoms): 6,138 to 12,215 s each on 32 vCPUs (AMD EPYC).", "ωB97X-D3(BJ) single points along a path, in PySCF (36 atoms): 843 s on 32 vCPUs (AMD EPYC)."]}